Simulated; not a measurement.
{"property": "local vibrational modes of a defect", "host": "monoclinic ZrO₂", "formula": "ZrO2", "defect": "Ga on a site of Zr paired with Si on a site of Zr", "symbol": "Ga_Zr–Si_Zr", "charge": "-1", "space_group_of_the_host": "P2_1/c", "series": ["Local modes of Si on a site of Zr paired with another defect, in monoclinic ZrO₂", "Local modes of Ga_Zr–Si_Zr in monoclinic ZrO₂, by charge", "Local modes of Ga_Zr–Si_Zr(-1) across hosts"], "method": "Every value is calculated by DFT, and not measured, in the plane-wave PAW program VASP 6.6.1, and is in the meta-GGA r²SCAN unless it's under another method's name. The cell has 72 sites, on the lattice of r²SCAN in our DFT code, with one mean-value k-point, a cutoff of 500 eV and the PAW files Ga_d_GW, O_GW_new, Si and Zr_sv_GW. Its charge has a uniform background, and its forces no correction for that. Each run began with a rough one in PBEsol, from neutral atoms, whose mismatch in charge can set off a BRMIX warning there. The form and spin that it starts from were the lowest at this charge in HSE06, in a search of many sites, shapes and spins in our DFT code, on an earlier build, in which this charge is stable for some Fermi levels. That leaves out states whose carrier spreads into the host's bands. Such a search misses a lower form in about 4% of cases. r²SCAN relaxed that start, and moved the light atom (Si#1) by ±0.02 Å along three axes. The other force constants began as the perfect supercell's in r²SCAN, with guessed springs for new bonds. Those that a local mode needs were then calculated, by further moves along it, until at least 95% of it lay along calculated moves. That analysis is by our own code. To compare methods, the screened hybrid HSE06 and the GGAs PBEsol and RPBE were each set to relax the defect in that cell, and to move it there along the highest of those modes, up to three (only the highest of a degenerate set), allowing for a small change in their shape. All keep that one lattice. Each method's own would change its values. There is no dispersion term, spin–orbit coupling, temperature or zero-point expansion of the lattice.", "lab_check": "For modes of heavier atoms, r²SCAN passed a check against 45 measured lines in semiconductors, with none in an oxide. It found no mode for one. Its harmonic values of the rest were 2.0% off on average and 9% at worst, and its changes between defects in one host were 8% off, with the right sign in 269 of the 270 that were over 3%. HSE06 was about 2% off, and PBEsol and RPBE 3 to 4% too low. Over both H and heavier atoms, 45 isotope shifts were 4.6% off. Most of the measured lines were read in abstracts, reviews and tables, and no mode in a gap of the host's bands was among them.", "known_error": "In 95 defects in oxides, nitrides and other crystals with wide gaps, a cell of about twice this size changed local modes by 0.5% on average and 2.6% at most, but for one that relaxed otherwise. A 2×2×2 k-mesh changed those of about 120 defects by 0.2% on average and 3% at most. Harder PAW files at 950 eV changed 115 defects' modes by 0.5% on average and 7% at most. Moving every atom changed three defects' by at most 0.2%. A mode near a band's edge can count as local in one cell and not in another, and one can be missed if it's weakly localised, above all in a gap, or if it lies mostly on a displaced neighbour. Under 1,000 cm⁻¹ HSE06's values, which come from its forces, are now and then rough. ", "definitions": "A local mode here lies outside the perfect crystal's phonon bands (over 1% above their top, or in a gap and 2.5% clear of them), and has at least 30% of its kinetic energy on the light atoms and their neighbours. The defect's other atoms may have modes of their own, which are given apart, and only where they were calculated and lie over 2% above the bands. The point group is that of the atoms within about 3 Å of the defect, to 0.05 Å. Modes that it makes degenerate are given as one, at their mean, since the cell's shape and its k-points can split them, and can lower the point group too. Wavenumbers are harmonic unless they're called anharmonic, and are for each element's commonest isotope. Whether a mode shows in infrared absorption or Raman scattering isn't calculated. A light atom's force constants and own wavenumbers are with every other atom held, along its three principal axes, and aren't lines of a spectrum. Its quartiles are those of the wavenumbers among which its kinetic energy along that axis is shared once all atoms move. Inside the host's bands these are rough, since they rest mostly on the perfect crystal's force constants, and are no sharp lines. A small v is a vacancy.", "structure_in_r²SCAN": {"shape": "One Ga lies on a 7-fold site of Zr, with 6 O at 1.93 to 2.11 Å. One Si lies 0.73 Å from a 7-fold site of Zr, with 4 O at 1.65 to 1.67 Å. Those two atoms are 3.17 Å apart.", "point_group": "C1", "atoms_Å": {"Si#1": "0.000 0.000 0.000", "O#2": "-0.673 1.054 1.077", "O#3": "-0.392 0.475 -1.536", "O#4": "1.639 0.247 -0.114", "O#5": "-1.030 -1.315 0.053", "Ga#6": "0.740 1.897 -2.428"}, "largest_force_left_eV/Å": 0.009}, "electrons_in_r²SCAN": {"net_spin_μB": 0, "least_gap_within_one_spin_at_the_k_point_eV": 4.25, "energies_of_other_net_spins_above_it_unrelaxed_eV": {"2 μB": 4.32}}, "top_of_the_host's_phonon_bands_in_r²SCAN": "806 cm⁻¹, from the force constants of a perfect cell of 144 sites. Those lack the long-range field of the longest longitudinal optical waves, which may lie higher, or in a gap. Without that field a gap among the optical bands can also close, and a mode in it then isn't listed.", "local_modes": [{"r²SCAN_wavenumber_cm⁻¹": 888, "degeneracy": 1, "lies": "10% above the host's phonon bands", "shares_of_its_kinetic_energy": {"Si#1": 0.35, "O#3": 0.33, "O#2": 0.24}, "moves_for_a_longest_of_1": {"Si#1": "-0.05 0.18 0.76", "O#2": "0.30 -0.54 -0.59", "O#3": "-0.18 0.36 -0.91", "O#4": "0.12 0.00 -0.01", "O#5": "-0.08 -0.10 0.00"}, "changes_of_bonds_with_those_moves": {"Si#1–O#2": -1.49, "Si#1–O#3": 1.64, "Si#1–O#4": 0.19, "Si#1–O#5": 0.22}, "isotopes_in_r²SCAN": [{"change": "³⁰Si in place of ²⁸Si at Si#1", "wavenumber_cm⁻¹": 877, "shift_cm⁻¹": -10.3}], "by_method_cm⁻¹": {"r²SCAN": 888, "HSE06": 899, "PBEsol": 860, "RPBE": 860}, "methods'_range_as_%_of_their_mean": 4.5}, {"r²SCAN_wavenumber_cm⁻¹": 869, "degeneracy": 1, "lies": "8% above the host's phonon bands", "shares_of_its_kinetic_energy": {"Si#1": 0.33, "O#2": 0.2, "O#5": 0.17, "O#3": 0.15, "O#4": 0.09}, "moves_for_a_longest_of_1": {"Si#1": "-0.97 -0.04 -0.04", "O#2": "0.42 -0.65 -0.64", "O#3": "0.17 -0.30 0.79", "O#4": "0.66 0.08 0.01", "O#5": "0.54 0.73 -0.06"}, "changes_of_bonds_with_those_moves": {"Si#1–O#2": -1.34, "Si#1–O#3": -1.12, "Si#1–O#4": 1.62, "Si#1–O#5": -1.54}, "isotopes_in_r²SCAN": [{"change": "³⁰Si in place of ²⁸Si at Si#1", "wavenumber_cm⁻¹": 861, "shift_cm⁻¹": -8.2}], "by_method_cm⁻¹": {"r²SCAN": 869, "HSE06": 885, "PBEsol": 839, "RPBE": 840}, "methods'_range_as_%_of_their_mean": 5.4}, {"r²SCAN_wavenumber_cm⁻¹": 849, "degeneracy": 1, "lies": "5% above the host's phonon bands, but so near them that the longest longitudinal optical waves, which the cell lacks, may reach it", "shares_of_its_kinetic_energy": {"Si#1": 0.26, "O#2": 0.23, "O#4": 0.21, "O#3": 0.2, "O#5": 0.03}, "moves_for_a_longest_of_1": {"Si#1": "-0.42 -0.69 0.08", "O#2": "-0.34 0.66 0.67", "O#3": "-0.17 0.36 -0.85", "O#4": "0.95 0.19 0.07", "O#5": "0.20 0.31 -0.06"}, "changes_of_bonds_with_those_moves": {"Si#1–O#2": 1.21, "Si#1–O#3": 1.11, "Si#1–O#4": 1.48, "Si#1–O#5": -1.17}, "isotopes_in_r²SCAN": [{"change": "³⁰Si in place of ²⁸Si at Si#1", "wavenumber_cm⁻¹": 841, "shift_cm⁻¹": -8.3}], "by_method_cm⁻¹": {"r²SCAN": 849, "HSE06": 862, "PBEsol": 817, "RPBE": 820}, "methods'_range_as_%_of_their_mean": 5.3}], "light_atoms_in_r²SCAN": [{"atom": "Si#1", "neighbours_Å": {"O#2": 1.65, "O#3": 1.655, "O#4": 1.661, "O#5": 1.671}, "principal_axes": [{"axis": "0.86 0.45 0.25", "force_constant_eV/Å²": 44.6, "own_wavenumber_cm⁻¹": 659, "quartiles_cm⁻¹": [360, 620, 870]}, {"axis": "-0.36 0.20 0.91", "force_constant_eV/Å²": 40.4, "own_wavenumber_cm⁻¹": 626, "quartiles_cm⁻¹": [350, 550, 890]}, {"axis": "0.36 -0.87 0.33", "force_constant_eV/Å²": 29.1, "own_wavenumber_cm⁻¹": 532, "quartiles_cm⁻¹": [220, 390, 760]}]}], "bonds_by_method_Å": {"mean from Si#1 to O#2, O#3, O#4 and O#5": {"r²SCAN": 1.659, "HSE06": 1.654, "PBEsol": 1.672, "RPBE": 1.674}}, "host_crystal": {"primitive_cell_Å": ["5.1534 0.0000 -0.0098", "0.0000 5.2249 0.0000", "-0.8617 0.0000 5.2606"], "supercell_matrices": {"72 sites": [[-1, 1, 1], [-1, -1, 1], [1, 0, 2]]}}, "run_times": ["r²SCAN relaxation, force constants and local modes, in VASP, in the small cell (72 atoms): 2,291 s on 16 vCPUs (AMD EPYC).", "HSE06 relaxation and displacements, in VASP, in the small cell (72 atoms): 5,164 s on 32 vCPUs (AMD EPYC).", "PBEsol relaxation and displacements, in VASP, in the small cell (72 atoms): 581 s on 16 vCPUs (AMD EPYC).", "RPBE relaxation and displacements, in VASP, in the small cell (72 atoms): 1,125 s on 16 vCPUs (AMD EPYC).", "r²SCAN single point at another spin, in VASP, in the small cell (72 atoms): 164 s on 16 vCPUs (AMD EPYC)."]}